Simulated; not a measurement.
{"series": "Wet etching by H₃O⁺ (hydrolysis), with 6 further water molecules: Si–NHSiH₃, with NH₂ or OH on the centre", "what_changes": "the number of OH groups on the centre", "about": "These values are gathered from the members' own records, and the series may have further members that aren't given here. A pair of members is compared in the methods that have both. The methods disagree on it if two put it in opposite orders, each by more than any stated margin, and it's otherwise too close to tell if one is within that margin. Signs are counted likewise. A percentage is null where the mean size is within the margin. Agreement between methods doesn't show that they're right.", "quantities": [{"quantity": "the free-energy barrier at 25 °C, in kJ/mol, as the largest rise from the separate reactants, their complex or an intermediate", "methods_and_checks": ["Each cluster is a free molecule, whose name gives the bond that breaks after a dash, or as atoms 1 and 2 of its SMILES, and one step's rate isn't a film's etch rate. The functionals' values are def2-TZVPD single points by PySCF 2.15.1, in SMD water unless another continuum is named, on B3LYP-D4's structures, which a learned potential proposed, and with B3LYP-D4's vibrations. Any CCSD(T) is Psi4 1.11's DLPNO, with MP2's correction to the basis limit and ωB97M-V's solvation. The separate reactants are the cluster alone, and the etchant with its waters, each at 1 mol/L but for water, which is pure. Every method's barrier is along the path whose top is the lowest found by ωB97M-V, though it may start from a minimum beside that path, and every method's highest free energy is on that same path, which needn't be the lowest by the other methods. These calculations missed their check against measurements. ωB97M-V's barriers are 13 kJ/mol (17%) off on average for molecules in water, and order 49 of 53 clearly different pairs rightly, but its differences are about as far off as the measured ones are large. Against films' etch rates it's 27 kJ/mol (30%) off for Si, Ge and their compounds, and 44 (54%) too low for metals' oxides. It orders only 24 of 35 clear pairs of films rightly, and wrongly makes nitride faster than silica in dilute HF, and Ge slower than Si in H₂O₂.", "Water's own path also runs in such a bath, so a barrier above water's doesn't mean that this etchant slows the step."]}, {"quantity": "the path's highest free energy above the separate reactants at 25 °C, in kJ/mol", "methods_and_checks": ["Each cluster is a free molecule, whose name gives the bond that breaks after a dash, or as atoms 1 and 2 of its SMILES, and one step's rate isn't a film's etch rate. The functionals' values are def2-TZVPD single points by PySCF 2.15.1, in SMD water unless another continuum is named, on B3LYP-D4's structures, which a learned potential proposed, and with B3LYP-D4's vibrations. Any CCSD(T) is Psi4 1.11's DLPNO, with MP2's correction to the basis limit and ωB97M-V's solvation. The separate reactants are the cluster alone, and the etchant with its waters, each at 1 mol/L but for water, which is pure. Every method's barrier is along the path whose top is the lowest found by ωB97M-V, though it may start from a minimum beside that path, and every method's highest free energy is on that same path, which needn't be the lowest by the other methods. These calculations missed their check against measurements. ωB97M-V's barriers are 13 kJ/mol (17%) off on average for molecules in water, and order 49 of 53 clearly different pairs rightly, but its differences are about as far off as the measured ones are large. Against films' etch rates it's 27 kJ/mol (30%) off for Si, Ge and their compounds, and 44 (54%) too low for metals' oxides. It orders only 24 of 35 clear pairs of films rightly, and wrongly makes nitride faster than silica in dilute HF, and Ge slower than Si in H₂O₂.", "Water's own path also runs in such a bath, so a barrier above water's doesn't mean that this etchant slows the step."], "members": [{"member": "Si(NH₂)₂(OH)–NHSiH₃", "ωB97M-V": 5.2, "PBE0-D3(BJ)": 4.1, "r²SCAN-D4": 1.9, "LC-ωPBE-D3(BJ)": 7.4, "ωB97M-V in C-PCM": 12.2}, {"member": "Si(OH)₃–NHSiH₃", "ωB97M-V": 39.1, "PBE0-D3(BJ)": 42.9, "r²SCAN-D4": 37.2, "LC-ωPBE-D3(BJ)": 46.9, "ωB97M-V in C-PCM": 37.1}], "agreement": {"margin": 4.0, "all methods": {"on_each_member's_sign": {"agree": 1, "disagree": 0, "too_close_to_tell": 1}, "on_each_pair's_order": {"agree": 1, "disagree": 0}}, "PBE0-D3(BJ) against ωB97M-V": {"on_each_member's_sign": {"agree": 2, "disagree": 0}, "on_each_pair's_order": {"agree": 1, "disagree": 0}, "mean_difference": 1.35, "mean_absolute_difference_as_percent_of_the_mean_size": 11.1, "mean_absolute_difference_in_changes_between_members_as_percent_of_their_mean_size": 14.5}, "r²SCAN-D4 against ωB97M-V": {"on_each_member's_sign": {"agree": 1, "disagree": 0, "too_close_to_tell": 1}, "on_each_pair's_order": {"agree": 1, "disagree": 0}, "mean_difference": -2.6, "mean_absolute_difference_as_percent_of_the_mean_size": 11.7, "mean_absolute_difference_in_changes_between_members_as_percent_of_their_mean_size": 4.1}, "LC-ωPBE-D3(BJ) against ωB97M-V": {"on_each_member's_sign": {"agree": 2, "disagree": 0}, "on_each_pair's_order": {"agree": 1, "disagree": 0}, "mean_difference": 5.0, "mean_absolute_difference_as_percent_of_the_mean_size": 22.6, "mean_absolute_difference_in_changes_between_members_as_percent_of_their_mean_size": 16.5}, "ωB97M-V in C-PCM against ωB97M-V": {"on_each_member's_sign": {"agree": 2, "disagree": 0}, "on_each_pair's_order": {"agree": 1, "disagree": 0}, "mean_difference": 2.5, "mean_absolute_difference_as_percent_of_the_mean_size": 20.3, "mean_absolute_difference_in_changes_between_members_as_percent_of_their_mean_size": 26.5}}}]}